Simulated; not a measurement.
{"title": "Ordered monolayers of R–SiMe₂(NMe₂) (R = dodecyl) on hydroxylated monoclinic HfO₂(-111), with 2.3 terminal OH and 2.3 bridging OH per nm²", "method": "Plane-wave PAW DFT in VASP 6.6.1, at 0 K with no vibrations. rev-vdW-DF2 relaxed the structures, and r²SCAN+rVV10, optB88-vdW and BEEF-vdW are single points on those. The three vdW-DFs use VASP's recommended PAW datasets at 500 eV, and r²SCAN+rVV10 harder ones at 600 eV. The single points have real-space projectors, a dipole correction and on a metal a finer mesh of k-points than the relaxations. Smearing is Gaussian, of 0.15 eV on a metal and otherwise 0.03, and energies are extrapolated to none. At each density, rigid molecules with extended chains were packed from random starts, the learned potential PET-MAD-S with D3 relaxed and varied the best of those, and DFT relaxed the lowest few. The free molecule is the lowest of up to four conformers, with its chain extended.", "known_errors": "This kind of calculation missed our marks against measured monolayers, each of which was compared at its measured density, or else at the one with the lowest energy per molecule. For 33 layers the change of work function was off by 0.5 to 0.6 eV (69 to 87%, by the functional), mostly too negative, which is about as poor as guessing one value. Only 8 of those were measured from a clean face, and there rev-vdW-DF2 was off by 0.4 eV (56%). The tilts of 22 were off by 23° (109%), mostly too large. The thicknesses of 13 were off by 18%, and the densities of 18 by 19%, both mostly too small. The energies are unchecked. A second, harder search of 55 random layers found a packing over 0.1 eV lower for 3 of them, by up to 0.3 eV (16%). It moved their changes of work function, which depend strongly on the packing, by about 0.14 eV (12%) on average, and by up to 1.6 eV. Finer k-points moved 16 layers' energies by at most 0.02 eV (0.3% on average). The layer is a perfect crystal with at most three molecules in its cell, on a flat face. So small a cell can space the heads unevenly, which overstates a layer's crowding. A real layer has disordered chains, domains and pinholes, and may rebuild the face, as thiolates do on Cu, Ag and Au by binding adatoms. The search started from the stated form of the head, with acidic protons free to move, so another form may be lower. No barrier to forming the layer, or to its falling apart, was calculated. The energies leave out the entropy that a gas loses on binding, and any solvent, so they don't by themselves say which density forms. ", "face": {"name": "hydroxylated monoclinic HfO₂(-111), with 2.3 terminal OH and 2.3 bridging OH per nm²", "made": "The slab was cut from the bulk crystal, with 3 trilayers, of which the lowest is held. Water was split on it, at places that were sought with the learned potential PET-MAD and ranked in r²SCAN+rVV10. Its back has the same ending, which is held too. It keeps the lattice constants of r²SCAN+rVV10, and was relaxed again in each layer's own cell.", "caveat": "A terminal OH can lean over to bridge two Hf at almost no change of energy, so an adsorbate can move it. On the like face of ZrO₂ every OH is bridging."}, "molecule": {"formula": "C₁₆H₃₇NSi", "smiles": "CN(C)[Si](C)(C)CCCCCCCCCCCC", "R": "dodecyl"}, "equation": "O–H* + R–SiMe₂(NMe₂) → O–SiMe₂R* + HNMe₂", "notation": "* marks what is on the face, and a negative energy is downhill from the clean face and the gas. A tilt is from the face's normal, and the thickness runs from the clean face's highest atom to each molecule's highest, both other than H, and is averaged over the cell's molecules. The change of work function is that of the vacuum level over the face, against that under the slab. It leaves out band bending.", "layers": [{"molecules_per_nm²": 2.29, "area_per_molecule_Å²": 43.7, "molecules_in_the_cell": 1, "k_points": "3×3", "energy_of_the_equation_per_molecule_eV": {"rev-vdW-DF2": -1.81, "r²SCAN+rVV10": -1.92, "optB88-vdW": -2.33, "BEEF-vdW": -1.62}, "energy_per_area_in_rev-vdW-DF2_eV_per_nm²": -4.2, "change_of_work_function_eV": {"rev-vdW-DF2": -0.39, "r²SCAN+rVV10": -0.37, "optB88-vdW": -0.38, "BEEF-vdW": -0.36}, "tilt_of_each_tail_degrees": [66], "thickness_Å": 8.3, "gauche_bonds_within_the_cell's_tails": 0, "each_molecule's_bonds_to_the_face_Å": ["Si–O 1.66"], "packings_relaxed_with_the_potential": 80, "DFT's_other_packings_above_it_eV_per_molecule": [0.08, 0.13]}], "structure_of_one_layer": {"molecules_per_nm²": 2.29, "cell_Å": [[6.265, 3.678, 0.0], [-5.605, 3.678, 0.0], [0.0, 0.0, 48.0]], "atoms_Å": ["O 0.93 4.41 1.55 held", "H 0.15 4.44 1.00 held", "O -4.04 3.06 2.19 held", "H 1.71 6.00 1.79 held", "O 4.99 4.11 2.72 held", "O -1.43 4.20 2.89 held", "Hf -2.37 2.31 3.26 held", "O 1.74 1.99 3.31 held", "Hf 3.76 2.56 3.47 held", "Hf 0.65 3.84 3.48 held", "O 2.65 4.37 3.53 held", "Hf 0.51 0.41 3.79 held", "O 0.21 5.79 4.19 held", "O -0.56 2.25 4.38 held", "O -3.37 3.20 4.73 held", "O 3.70 2.77 5.44", "O 1.01 3.83 5.79", "O 0.20 0.30 5.95", "Hf -0.12 5.66 6.30", "Hf -0.27 2.28 6.55", "O -1.38 4.09 6.62", "Hf -3.36 3.49 6.76", "O -2.24 1.68 6.69", "Hf 2.75 3.79 7.00", "O 1.77 1.80 7.35", "O 1.63 5.62 7.52", "O 4.55 3.00 7.87", "O -0.26 2.56 8.57", "O -3.08 3.53 8.92", "O 2.42 3.65 9.11", "Hf 1.46 1.68 9.51", "O -0.01 5.07 9.77", "Hf 1.99 5.60 9.83", "Hf 4.49 3.21 9.84", "O -5.36 3.77 10.05", "Hf -1.27 3.47 10.04", "O -2.18 1.58 10.33", "O -2.36 5.32 10.58", "O 0.41 2.71 11.12", "H 0.94 3.48 11.50", "O 1.83 5.00 11.76", "Si 2.78 5.04 13.12", "C 3.50 6.78 13.34", "C 4.18 3.77 13.03", "C 1.68 4.58 14.58", "C 1.44 3.06 14.71", "C 0.40 2.69 15.78", "C 0.18 1.19 15.90", "C -0.98 0.83 16.83", "C -1.25 -0.67 16.95", "C -2.40 -1.01 17.90", "C -2.69 -2.51 17.98", "C -3.81 -2.85 18.96", "C -4.11 -4.35 19.05", "C -5.27 -4.69 19.98", "C -5.56 -6.19 20.04", "H 4.50 6.86 12.87", "H 2.84 7.56 12.92", "H 3.65 7.02 14.41", "H 5.05 4.15 12.48", "H 4.52 3.50 14.04", "H 3.81 2.83 12.58", "H 2.11 4.97 15.52", "H 0.71 5.10 14.45", "H 2.39 2.55 14.94", "H 1.10 2.65 13.74", "H 0.71 3.11 16.76", "H -0.56 3.19 15.53", "H 1.11 0.70 16.27", "H -0.00 0.77 14.90", "H -1.90 1.33 16.47", "H -0.79 1.25 17.84", "H -0.32 -1.19 17.29", "H -1.47 -1.09 15.95", "H -3.31 -0.48 17.57", "H -2.16 -0.63 18.91", "H -1.77 -3.05 18.28", "H -2.96 -2.89 16.98", "H -4.74 -2.31 18.67", "H -3.55 -2.48 19.97", "H -3.20 -4.89 19.37", "H -4.34 -4.74 18.03", "H -6.17 -4.15 19.66", "H -5.04 -4.32 21.00", "H -4.70 -6.75 20.44", "H -5.78 -6.59 19.04", "H -6.43 -6.42 20.68"]}, "run_times": ["rev-vdW-DF2 relaxation of a molecule in VASP, with the learned potential PET-MAD-S choosing the steps, 4 runs (55 atoms): 516 to 1,080 s each on 32 vCPUs (AMD EPYC).", "single points of a molecule in VASP, in rev-vdW-DF2, optB88-vdW, BEEF-vdW (55 atoms): 659 s on 32 vCPUs (AMD EPYC).", "single points of a molecule in VASP, in r²SCAN+rVV10 (55 atoms): 802 s on 32 vCPUs (Intel Xeon).", "rev-vdW-DF2 relaxation of a molecule in VASP, with the learned potential PET-MAD-S choosing the steps (10 atoms): 458 s on 8 vCPUs (AMD EPYC).", "single points of a molecule in VASP, in rev-vdW-DF2, optB88-vdW, BEEF-vdW (10 atoms): 708 s on 8 vCPUs (AMD EPYC).", "single points of a molecule in VASP, in r²SCAN+rVV10 (10 atoms): 599 s on 8 vCPUs (AMD EPYC).", "search over packings with the learned potential PET-MAD-S and D3 (87 atoms): 555 s on 16 vCPUs (AMD EPYC).", "rev-vdW-DF2 relaxation in VASP, with the learned potential PET-MAD-S choosing the steps, 3 runs (87 atoms): 480 to 589 s each on 32 vCPUs (AMD EPYC).", "rev-vdW-DF2 relaxation in VASP, with the learned potential PET-MAD-S choosing the steps, 2 runs (42 atoms): 534 to 672 s each on 16 vCPUs (AMD EPYC).", "single points in VASP, in rev-vdW-DF2, optB88-vdW, BEEF-vdW (87 atoms): 528 s on 32 vCPUs (AMD EPYC).", "single points in VASP, in r²SCAN+rVV10, 2 runs (42 to 87 atoms): 700 to 882 s each on 32 vCPUs (AMD EPYC, Intel Xeon).", "single points in VASP, in rev-vdW-DF2, with spin (87 atoms): 360 s on 32 vCPUs (Intel Xeon).", "single points in VASP, in rev-vdW-DF2, optB88-vdW, BEEF-vdW (42 atoms): 705 s on 16 vCPUs (AMD EPYC)."]}